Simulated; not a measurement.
{"material": "I4/mmm Ca₄As₂O(001) on P4₂/m PdS(001)", "family": "junctions of semiconductors and insulators", "design": {"substrate": "PdS", "film": "Ca4As2O", "fit": 1}, "method": "One abrupt interface between two stoichiometric slabs in vacuum, at 0 K, with the film strained to the substrate. Indices are on the axes of each space group's standard setting. Each crystal was relaxed beforehand in r²SCAN+rVV10 in VASP. The learned potential PET-MAD ranked its faces and endings, and with D3 chose the arrangement, and but for magnetic metals and some other magnets set the film's thinning and inner displacements and each slab's far face, which DFT holds as they are. r²SCAN+rVV10 in our DFT code (PAW, 480 eV, dipole correction) relaxed up to 6 Å on each side of the interface, and the same atoms of each slab alone, for up to three pairs of endings. The values are those of the pair with the highest work of separation less the cost of its two cuts, which is the potential's less what the bare slabs gain in DFT. Band edges are those of the unstrained bulk crystals in HSE06, plus any spin–orbit shift from r²SCAN in VASP, lined up by the atoms' potentials in each slab's middle, and followed to the interface along any field there.", "check_against_measurements": {"summary": "The valence offsets were compared with published measurements on 103 pairs, whatever face was measured, and the conduction offsets on 40, many of them derived from measured gaps. They were 0.91 and 0.93 eV off (root mean square). Half of the valence offsets were within 0.38 eV, but 19 missed by over 1 eV, and the worst by 3.9 eV. Sorted afterwards, those with a face that is said to be made neutral by a partly filled plane, or with a warning of a field, did no better than predicting no change, and those with a gap of over 6 eV were about 1.2 eV off. The work and the dipole are unchecked. About a fifth of the library was added after this comparison: most of its magnets, ordered alloys and semimetals, every crystal of over 24 atoms, and those with Pr, Nd or a noble gas.", "properties": {"valence offset": {"bar": "missed, with a mean error in a change of 0.92 eV, against a bar of 0.35 and 1.76 for predicting no change", "least_change_taken_as_resolved": "0.95 eV"}, "conduction offset": {"bar": "missed, with a mean error in a change of 0.70 eV, against a bar of 0.35 and 1.42 for predicting no change", "least_change_taken_as_resolved": "0.95 eV"}}}, "known_limit": "Our DFT code often warns that a k-mesh, which is shifted off Γ, lacks the crystal's symmetry. For 107 bulk crystals with that warning, the HSE06 gaps were within 0.1 eV of VASP's. Its effect on the slabs is untested.", "warnings": ["Nothing tests how far the two crystals would react in time, or whether this interface could be grown. Other faces, endings or oxygen contents can give very different values."], "caution": "Some of these results are doubtful; see the notes after them.", "substrate": {"formula": "PdS", "space_group": "P4_2/m", "lattice_lengths_A": [6.448, 6.448, 6.615], "face": "(001)", "cells_in_the_ending": 2, "outer_planes_before_relaxing": "Pd₃, Pd₂S₈ at 1.7 Å", "on_the_relaxed_bare_face": "each element's outermost atom lies at a depth of 0.0 Å for Pd and 0.3 Å for S", "hse06_gap_eV": 0.88, "r2scan_rvv10_gap_without_spin_orbit_coupling_eV": 0.17, "spin_orbit_coupling_included": true, "bare_ionisation_energy_eV": 6.26, "bare_electron_affinity_eV": 5.38}, "film": {"formula": "Ca4As2O", "space_group": "I4/mmm", "lattice_lengths_A": [4.53, 4.53, 15.358], "face": "(001)", "cells_in_the_ending": 1, "outer_planes_before_relaxing": "Ca, As at 0.5 Å, Ca₂O at 2.6 Å", "on_the_relaxed_bare_face": "each element's outermost atom lies at a depth of 0.0 Å for Ca, 0.4 Å for As and 2.4 Å for O", "note": "The lattice lengths are the unstrained crystal's, and the bare levels the strained film's.", "hse06_gap_eV": 1.86, "r2scan_rvv10_gap_without_spin_orbit_coupling_eV": 1.55, "spin_orbit_coupling_included": true, "bare_ionisation_energy_eV": 3.96, "bare_electron_affinity_eV": 2.1}, "fit": "4 cells of Ca₄As₂O(001) on 2 of PdS(001), with [100] along [110], in 83.1 Å² and 196 atoms; the film is strained by +0.6% and +0.6% in the plane and −0.1% along its normal", "values": {"valence_offset_eV": 0.95, "conduction_offset_eV": 1.93, "work_of_separation_J_per_m2": 1.56, "shortest_distance_across_A": 2.37, "interface_dipole_eV": -1.35, "alignment": "a broken gap (type III), with the lower conduction edge in PdS and the higher valence edge in Ca₄As₂O"}, "standard_errors": {"valence_offset_eV": 0.2, "conduction_offset_eV": 0.2, "interface_dipole_eV": 0.2}, "definitions": {"valence_offset_eV": "The film's valence edge less the substrate's.", "conduction_offset_eV": "The film's conduction edge less the substrate's.", "work_of_separation_J_per_m2": "The energy to part the interface into two relaxed slabs, with the film still strained.", "shortest_distance_across_A": "The shortest distance between an atom of the substrate and one of the film.", "interface_dipole_eV": "How far joining raises the film's levels against the substrate's, from where a common vacuum level puts them.", "standard_errors": "Rough allowances for tied endings, a field in a slab, charge in r²SCAN's bands or a semimetal's gap on the k-mesh. They aren't statistical, and leave out the method's own error."}, "search": ["the learned potential PET-MAD, with D3's dispersion, relaxed 32 placings, and has a work of separation of 1.66 J/m² for this one", "PdS(001) is made neutral by a partly filled outer plane, and ends, before relaxing and in 2 cells of its face, in Pd₃, Pd₂S₈ at 1.7 Å", "Ca₄As₂O ends, before relaxing and in one cell of its face, in Ca, As at 0.5 Å, Ca₂O at 2.6 Å"], "other_endings": [], "bonding": "shortest distance across 2.37 Å (As–Pd, the film's atom first); contacts within 1.17 times their covalent radii and 0.7 Å of both atoms' shortest: As–Pd 3.6 per nm² at 2.37–2.39 Å, Ca–S 9.6 per nm² at 2.68–3.16 Å, Ca–Pd 3.6 per nm² at 2.87–3.27 Å", "structure": {"cell_A": [[6.448, 6.448, 0.0], [-6.448, 6.448, 0.0], [0.0, 0.0, 57.6]], "symbols": "Pd Pd Pd S S S S Pd Pd S S S S Pd Pd Pd Pd Pd Pd S S S S Pd Pd S S S S Pd Pd Pd Pd Pd Pd S S S S Pd Pd S S S S Pd Pd Pd Pd Pd Pd S S S S Pd Pd S S S S Pd Pd Pd Pd Pd Pd S S S S Pd Pd S S S S Pd Pd Pd Pd Pd Pd S S S S Pd Pd S S S S Pd Pd Pd Pd Pd Pd S S S S Pd Pd S S S S Pd Pd Pd Ca As Ca Ca O As Ca Ca As Ca Ca O As Ca Ca As Ca Ca O As Ca Ca As Ca Ca O As Ca Ca As Ca Ca O As Ca Ca As Ca Ca O As Ca Ca As Ca Ca O As Ca Ca As Ca Ca O As Ca Ca As Ca Ca O As Ca Ca As Ca Ca O As Ca Ca As Ca Ca O As Ca Ca As Ca Ca O As Ca", "substrate_atoms": 112, "positions_from_the_learned_potential_A": [[3.25, 3.26, 7.03], [-2.42, 5.81, 6.67], [-3.04, 3.17, 7.08], [2.31, 5.37, 7.26], [-1.88, 7.77, 7.54], [-4.46, 5.19, 7.38], [4.33, 7.51, 7.36], [-0.01, 0.05, 7.48], [0.21, 6.35, 7.42], [1.32, 1.99, 7.64], [-1.2, 10.93, 7.64], [1.33, 8.43, 7.65], [-0.84, 4.19, 7.09], [0.03, 9.65, 9.16], [3.51, 4.94, 9.23], [-3.45, 8.02, 9.28], [0.0, 3.24, 9.08], [-3.1, 4.89, 9.26], [3.01, 7.95, 9.26], [-1.2, 10.89, 10.73], [1.19, 2.03, 10.71], [-1.25, 4.44, 10.65], [1.23, 8.42, 10.73], [-6.44, 6.45, 10.89], [-0.01, 6.42, 10.86], [-1.98, 7.68, 11.04], [1.99, 5.21, 11.0], [4.48, 7.67, 11.04], [-4.46, 5.21, 11.05], [3.22, 6.45, 12.53], [1.66, 3.43, 12.53], [-1.66, 9.47, 12.53], [-3.22, 6.45, 12.53], [1.66, 9.87, 12.53], [-1.66, 3.02, 12.53], [1.98, 5.2, 14.04], [-1.98, 7.69, 14.04], [-4.46, 5.2, 14.04], [4.46, 7.69, 14.04], [0.0, 0.0, 14.18], [0.0, 6.45, 14.18], [1.25, 1.98, 14.32], [-1.25, 10.91, 14.32], [1.25, 8.43, 14.32], [-1.25, 4.46, 14.32], [-0.0, 9.67, 15.84], [3.43, 4.79, 15.84], [-3.43, 8.11, 15.84], [0.0, 3.22, 15.84], [-3.02, 4.79, 15.84], [3.02, 8.11, 15.84], [-1.25, 10.91, 17.35], [1.25, 1.98, 17.35], [-1.25, 4.46, 17.35], [1.25, 8.43, 17.35], [0.0, 0.0, 17.49], [0.0, 6.45, 17.49], [-1.98, 7.69, 17.63], [1.98, 5.2, 17.63], [4.46, 7.69, 17.63], [-4.46, 5.2, 17.63], [3.22, 6.45, 19.14], [1.66, 3.43, 19.14], [-1.66, 9.47, 19.14], [-3.22, 6.45, 19.14], [1.66, 9.87, 19.14], [-1.66, 3.02, 19.14], [1.98, 5.2, 20.66], [-1.98, 7.69, 20.66], [-4.46, 5.2, 20.66], [4.46, 7.69, 20.66], [0.0, 0.0, 20.8], [0.0, 6.45, 20.8], [1.25, 1.98, 20.94], [-1.25, 10.91, 20.94], [1.25, 8.43, 20.94], [-1.25, 4.46, 20.94], [-0.0, 9.67, 22.45], [3.43, 4.79, 22.45], [-3.43, 8.11, 22.45], [0.0, 3.22, 22.45], [-3.02, 4.79, 22.45], [3.02, 8.11, 22.45], [-1.26, 10.88, 24.0], [1.24, 1.96, 23.92], [-1.25, 4.45, 23.99], [1.24, 8.43, 23.95], [-0.01, 12.88, 24.12], [-0.02, 6.45, 24.12], [-2.02, 7.67, 24.29], [1.98, 5.22, 24.19], [4.46, 7.71, 24.26], [-4.47, 5.2, 24.25], [3.21, 6.43, 25.73], [1.63, 3.43, 25.65], [-1.7, 9.43, 25.83], [-3.26, 6.39, 25.81], [1.64, 9.87, 25.73], [-1.66, 3.01, 25.82], [1.93, 5.17, 27.21], [-2.07, 7.66, 27.35], [-4.53, 5.13, 27.33], [4.4, 7.65, 27.28], [-0.09, 12.79, 27.28], [-0.04, 6.38, 27.33], [1.11, 1.95, 27.36], [-1.33, 10.84, 27.7], [1.23, 8.36, 27.43], [-1.24, 4.39, 27.71], [-3.71, 8.22, 28.97], [0.43, 3.38, 29.02], [2.89, 8.02, 29.0], [0.43, 7.73, 50.93], [3.65, 7.72, 50.53], [2.04, 6.11, 48.43], [2.04, 9.33, 48.43], [0.43, 7.72, 48.48], [3.65, 7.72, 46.34], [0.43, 7.72, 45.81], [3.65, 7.72, 43.39], [0.43, 7.72, 42.86], [2.04, 9.34, 40.77], [2.04, 6.11, 40.77], [3.65, 7.72, 40.76], [0.43, 1.27, 38.67], [3.65, 7.72, 38.14], [0.43, 7.72, 35.72], [3.65, 7.72, 35.19], [2.02, 6.12, 33.11], [2.04, 9.32, 33.04], [0.43, 7.73, 33.44], [3.81, 7.66, 31.14], [0.06, 0.73, 30.05], [-2.8, 4.5, 50.93], [0.43, 4.49, 50.53], [-1.18, 2.89, 48.43], [-1.18, 6.11, 48.43], [-2.8, 4.5, 48.48], [0.43, 4.5, 46.34], [-2.8, 4.5, 45.81], [0.43, 4.5, 43.39], [-2.8, 4.5, 42.86], [-1.18, 6.11, 40.77], [-1.18, 2.89, 40.77], [0.43, 4.5, 40.76], [3.65, 4.5, 38.67], [0.43, 4.5, 38.14], [-2.8, 4.5, 35.72], [0.43, 4.5, 35.19], [-1.16, 2.91, 33.1], [-1.19, 6.13, 33.1], [-2.79, 4.49, 33.4], [0.36, 4.62, 31.06], [3.17, 4.96, 29.7], [3.65, 4.5, 50.93], [0.43, 10.94, 50.53], [-1.18, 9.34, 48.43], [5.26, 6.11, 48.43], [3.65, 4.5, 48.48], [0.43, 10.95, 46.34], [3.65, 4.5, 45.81], [0.43, 10.95, 43.39], [3.65, 4.5, 42.86], [5.26, 6.11, 40.77], [-1.18, 9.34, 40.77], [0.43, 10.95, 40.76], [-2.8, 4.5, 38.67], [0.43, 10.95, 38.14], [3.65, 4.5, 35.72], [0.43, 10.95, 35.19], [-1.16, 9.36, 33.12], [5.27, 6.08, 33.18], [3.63, 4.49, 33.41], [0.5, 10.99, 31.13], [-3.05, 4.72, 29.82], [0.43, 1.28, 50.93], [-2.8, 7.72, 50.53], [-4.41, 6.11, 48.43], [2.04, 2.89, 48.43], [0.43, 1.27, 48.48], [-2.8, 7.72, 46.34], [0.43, 1.28, 45.81], [-2.8, 7.72, 43.39], [0.43, 1.27, 42.86], [2.04, 2.89, 40.77], [-4.41, 6.11, 40.77], [-2.8, 7.72, 40.76], [0.43, 7.72, 38.67], [-2.8, 7.72, 38.14], [0.43, 1.28, 35.72], [-2.8, 7.72, 35.19], [-4.41, 6.1, 33.15], [2.04, 2.88, 33.02], [0.43, 1.27, 33.38], [-2.72, 7.66, 31.08], [-0.43, 8.82, 29.47]], "relaxed_positions_A": [[3.25, 3.26, 7.03], [-2.42, 5.81, 6.67], [-3.04, 3.17, 7.08], [2.31, 5.37, 7.26], [-1.88, 7.77, 7.54], [-4.46, 5.19, 7.38], [4.33, 7.51, 7.36], [-0.01, 0.05, 7.48], [0.21, 6.35, 7.42], [1.32, 1.99, 7.64], [-1.2, 10.93, 7.64], [1.33, 8.43, 7.65], [-0.84, 4.19, 7.09], [0.03, 9.65, 9.16], [3.51, 4.94, 9.23], [-3.45, 8.02, 9.28], [0.0, 3.24, 9.08], [-3.1, 4.89, 9.26], [3.01, 7.95, 9.26], [-1.2, 10.89, 10.73], [1.19, 2.03, 10.71], [-1.25, 4.44, 10.65], [1.23, 8.42, 10.73], [-6.44, 6.45, 10.89], [-0.01, 6.42, 10.86], [-1.98, 7.68, 11.04], [1.99, 5.21, 11.0], [4.48, 7.67, 11.04], [-4.46, 5.21, 11.05], [3.22, 6.45, 12.53], [1.66, 3.43, 12.53], [-1.66, 9.47, 12.53], [-3.22, 6.45, 12.53], [1.66, 9.87, 12.53], [-1.66, 3.02, 12.53], [1.98, 5.2, 14.04], [-1.98, 7.69, 14.04], [-4.46, 5.2, 14.04], [4.46, 7.69, 14.04], [0.0, 0.0, 14.18], [0.0, 6.45, 14.18], [1.25, 1.98, 14.32], [-1.25, 10.91, 14.32], [1.25, 8.43, 14.32], [-1.25, 4.46, 14.32], [0.0, 9.67, 15.84], [3.43, 4.79, 15.84], [-3.43, 8.11, 15.84], [0.0, 3.22, 15.84], [-3.02, 4.79, 15.84], [3.02, 8.11, 15.84], [-1.25, 10.91, 17.35], [1.25, 1.98, 17.35], [-1.25, 4.46, 17.35], [1.25, 8.43, 17.35], [0.0, 0.0, 17.49], [0.0, 6.45, 17.49], [-1.98, 7.69, 17.63], [1.98, 5.2, 17.63], [4.46, 7.69, 17.63], [-4.46, 5.2, 17.63], [3.22, 6.45, 19.14], [1.66, 3.43, 19.14], [-1.66, 9.47, 19.14], [-3.22, 6.45, 19.14], [1.66, 9.87, 19.14], [-1.66, 3.02, 19.14], [1.98, 5.2, 20.66], [-1.98, 7.69, 20.66], [-4.46, 5.2, 20.66], [4.46, 7.69, 20.66], [0.0, 0.0, 20.8], [0.0, 6.45, 20.8], [1.25, 1.98, 20.94], [-1.25, 10.91, 20.94], [1.25, 8.43, 20.94], [-1.25, 4.46, 20.94], [0.0, 9.67, 22.45], [3.43, 4.79, 22.45], [-3.43, 8.11, 22.45], [0.0, 3.22, 22.45], [-3.02, 4.79, 22.45], [3.02, 8.11, 22.45], [-1.26, 10.89, 24.01], [1.24, 1.96, 23.93], [-1.25, 4.46, 23.99], [1.24, 8.43, 23.96], [-0.0, 12.88, 24.11], [-0.02, 6.46, 24.11], [-2.01, 7.69, 24.3], [1.97, 5.21, 24.19], [4.47, 7.72, 24.23], [-4.46, 5.2, 24.26], [3.22, 6.43, 25.7], [1.6, 3.43, 25.66], [-1.69, 9.46, 25.84], [-3.24, 6.4, 25.81], [1.62, 9.87, 25.74], [-1.65, 3.02, 25.8], [1.94, 5.19, 27.19], [-2.06, 7.67, 27.35], [-4.5, 5.14, 27.34], [4.43, 7.65, 27.22], [-0.05, 12.82, 27.32], [-0.02, 6.39, 27.33], [1.15, 1.96, 27.4], [-1.32, 10.86, 27.73], [1.27, 8.36, 27.45], [-1.23, 4.41, 27.7], [-3.65, 8.23, 29.01], [0.42, 3.4, 29.05], [3.0, 7.99, 28.94], [0.43, 7.72, 50.94], [3.65, 7.71, 50.54], [2.04, 6.1, 48.43], [2.04, 9.33, 48.43], [0.42, 7.71, 48.48], [3.65, 7.71, 46.35], [0.42, 7.72, 45.81], [3.65, 7.72, 43.4], [0.43, 7.71, 42.86], [2.04, 9.33, 40.77], [2.04, 6.1, 40.77], [3.65, 7.72, 40.77], [0.42, 1.27, 38.68], [3.65, 7.72, 38.14], [0.42, 7.72, 35.73], [3.65, 7.71, 35.19], [2.03, 6.12, 33.13], [2.03, 9.33, 33.08], [0.43, 7.72, 33.44], [3.79, 7.67, 31.15], [0.06, 0.75, 30.11], [-2.8, 4.5, 50.94], [0.42, 4.49, 50.54], [-1.19, 2.88, 48.43], [-1.19, 6.1, 48.43], [-2.8, 4.49, 48.48], [0.42, 4.49, 46.35], [-2.8, 4.49, 45.81], [0.42, 4.49, 43.4], [-2.8, 4.49, 42.86], [-1.19, 6.1, 40.77], [-1.19, 2.88, 40.77], [0.42, 4.49, 40.77], [3.65, 4.49, 38.68], [0.42, 4.49, 38.14], [-2.8, 4.49, 35.73], [0.43, 4.49, 35.19], [-1.18, 2.9, 33.13], [-1.18, 6.12, 33.14], [-2.8, 4.49, 33.39], [0.33, 4.64, 31.08], [3.14, 4.96, 29.7], [3.65, 4.5, 50.94], [0.42, 10.93, 50.54], [-1.19, 9.33, 48.43], [5.26, 6.1, 48.43], [3.65, 4.49, 48.48], [0.42, 10.94, 46.35], [3.65, 4.49, 45.81], [0.42, 10.94, 43.4], [3.65, 4.49, 42.86], [5.26, 6.1, 40.77], [-1.19, 9.33, 40.77], [0.42, 10.94, 40.77], [-2.8, 4.49, 38.68], [0.42, 10.94, 38.14], [3.65, 4.49, 35.73], [0.43, 10.94, 35.19], [-1.16, 9.35, 33.13], [5.27, 6.06, 33.18], [3.62, 4.48, 33.38], [0.5, 10.98, 31.13], [-3.03, 4.65, 29.85], [0.43, 1.27, 50.94], [-2.8, 7.71, 50.54], [-4.41, 6.1, 48.43], [2.04, 2.88, 48.43], [0.42, 1.27, 48.48], [-2.8, 7.71, 46.35], [0.42, 1.27, 45.81], [-2.8, 7.72, 43.4], [0.43, 1.27, 42.86], [2.04, 2.88, 40.77], [-4.41, 6.1, 40.77], [-2.8, 7.72, 40.77], [0.42, 7.71, 38.68], [-2.8, 7.72, 38.14], [0.42, 1.27, 35.73], [-2.8, 7.71, 35.19], [-4.42, 6.08, 33.16], [2.04, 2.87, 33.06], [0.43, 1.27, 33.32], [-2.7, 7.63, 31.11], [-0.44, 8.84, 29.46]], "largest_force_eV_per_A": 0.069}, "notes_on_the_results": {"warnings": ["PdS's bare levels, and so the dipole, are those of its partly filled plane, and may be far from a real surface's. So may the line-up, where the crystals hardly bond.", "The slab of Ca₄As₂O carries a field, by which its levels are put 0.21 eV higher at the interface than in its middle. The values are less sure for that.", "In r²SCAN's narrower gaps the two crystals' bands overlap, so charge that passes between them may make the offsets too small.", "The joined cell has rearranged, moving an atom of Ca in Ca₄As₂O by 1.7 Å, and another search could end elsewhere.", "The crystals have begun to react or mix, and the values include that. These atoms have lost at least half of their shortest bonds to their own crystal, and are bonded to the other: 3 Ca of Ca₄As₂O (from O to S).", "Alone, the slab of PdS has rearranged, moving an atom of Pd by 2.1 Å. Its bare levels are that slab's, and the work is measured against it."]}, "run_times": ["structure search with the learned potential PET-MAD and D3 (196 atoms): 741 s on 16 vCPUs (AMD EPYC).", "r²SCAN+rVV10 potentials and edges of a bulk crystal in our DFT code, 2 runs (7 to 16 atoms): 5 to 8 s each on 16 vCPUs (AMD EPYC, Intel Xeon).", "HSE06 band edges of a bulk crystal in our DFT code, 2 runs (7 to 16 atoms): 9 to 10 s each on 16 vCPUs (AMD EPYC).", "r²SCAN+rVV10 relaxation of a slab in our DFT code, 3 runs (84 to 196 atoms): 63 to 988 s each on 16 vCPUs (Intel Xeon).", "r²SCAN+rVV10 single point of a slab in our DFT code, 3 runs (84 to 196 atoms): 33 to 431 s each on 16 vCPUs (Intel Xeon)."]}